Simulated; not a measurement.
{"formula": "Hf2Mn2Ga", "space_group": "P4/mbm", "property": "magnetic ground state among collinear orders", "method": {"name": "r²SCAN", "program": "dft", "known_error": "On metals of V to Ni other than oxides and halides in our tests, it told rightly whether a magnet has a net moment or is an antiferromagnet in 82 of 96, made strong magnets' net moments 14% too large on average, and gave moments to 13 of 22 that have no magnetic order. Its competing phases and elements may have used any of our builds. Put on one zero, their energies agreed within 0.13 meV per atom in nine of ten, but about one magnetic run in fifty ended in another state."}, "notes": ["The moments are spins alone, and a site's is that within a sphere whose radius is about 0.4 of its atom's shortest bond.", "The values with spin–orbit coupling rest on a further run, with no atom moved and the spins started along c. All the others leave it out.", "The polarisation is averaged over about 0.1 eV.", "Moments that are too large can reverse the polarisation's sign, as they do in iron.", "In our tests r²SCAN made most magnetic metals' net moments too large, a few by over half. A weak moment can be several times too large, and even a large one may not be real.", "r²SCAN's large moments on Mn made several metals' volumes over 5% too large in our tests."], "caution": "Some of these results are doubtful; see the notes after them.", "structure": {"cell": {"a": 6.827, "c": 3.689}, "sites": [["Hf", "4g", 0.17, 0.67, 0], ["Mn", "4h", 0.3697, 0.8697, 0.5], ["Ga", "2b", 0, 0, 0.5]], "relaxed_in": "r²SCAN", "starting_structure": "a guess, made by putting other elements into a known structure and scaling its cell"}, "values": {"magnetic_order": "ferromagnetic", "kind_of_order_is_decided_in_this_method": true, "net_moment_μB_per_formula_unit": 5.23, "magnetisation_T": 0.71, "site_moments_μB": {"Hf": -0.25, "Mn": 3.05}, "spin_polarisation_at_fermi_level_percent": 14, "with_spin_orbit": {"sizes_of_spin_moments_μB": {"Hf": 0.25, "Mn": 3.04}, "net_spin_moment_μB_per_formula_unit": 5.19}, "without_it_on_the_same_k_points": {"sizes_of_spin_moments_μB": {"Hf": 0.25, "Mn": 3.05}, "net_spin_moment_μB_per_formula_unit": 5.2}, "list_of_orders": [{"order": "parallel spins", "energy_meV_per_magnetic_atom": 0}, {"order": "spins opposed in none of the Mn–Mn pairs at 2.52 Å, half at 3.69 Å and none at 3.78 Å", "energy_meV_per_magnetic_atom": 103}, {"order": "spins opposed in none of the Mn–Mn pairs at 2.52 Å, none at 3.69 Å and half at 3.78 Å", "energy_meV_per_magnetic_atom": 129}, {"order": "spins opposed in none of the Mn–Mn pairs at 2.52 Å, all at 3.69 Å and all at 3.78 Å", "energy_meV_per_magnetic_atom": 205}, {"order": "spins opposed in all of the Mn–Mn pairs at 2.52 Å, none at 3.69 Å and half at 3.78 Å", "energy_meV_per_magnetic_atom": 246}]}, "ground_state": {"method": "r²SCAN", "program": "dft", "energy_above_hull_meV_per_atom": 184}, "notes_on_the_results": {"notes": ["By their coarse meshes of k-points, the list's energies can be several meV off.", "This is the lowest state found from 16 collinear starts. The list's distances and energies, per Mn, are from rougher runs with fewer k-points, on the structure relaxed from parallel spins. With the two compared states relaxed and with the full k-points, the best other state of short period (spins opposed in none of the pairs at 2.52 Å, none at 3.69 Å and half at 3.78 Å) lies 111 meV per Mn higher. An order that turns over less often, as with two layers up and two down, or unevenly, as with one spin in four, lies closer to parallel spins, at +103 meV per Mn in the rougher runs, but isn't counted as the best other state. The list leaves out further states, from +206 up."]}}